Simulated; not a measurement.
{"property": "nucleation of a metal on a surface: a small cluster, flat against heaped", "metal": "Nb", "atoms": 6, "substrate": "α-cristobalite SiO₂(101) with 4.9 F per nm²", "series": ["Nb clusters on α-cristobalite SiO₂(101) with 4.9 F per nm², by the number of atoms", "Clusters of 6 atoms on α-cristobalite SiO₂(101) with 4.9 F per nm², by the metal", "Clusters of 6 Nb atoms, by the substrate"], "slab": "The slab was cut from the bulk crystal, with two sheets of tetrahedra. Its lowest layers are held at the bulk's places, and their cut bonds are capped with H. Its top was annealed with the learned potential PET-MAD-S 1.6, and r²SCAN+rVV10 then chose among several forms. Its cell has 104 atoms.", "method": "Plane-wave PAW DFT, with a dipole correction, a 2×2 k-mesh and 0.03 eV of Gaussian smearing, from which the energies are extrapolated to none. r²SCAN+rVV10 (cutoff 570 eV) chose the structures. PBEsol (510 eV) and rev-vdW-DF2 (510 eV) relaxed those again wherever they give a value, with no wider search. All are on r²SCAN+rVV10's lattice. HSE06+D3(BJ) (510 eV) gives single points on r²SCAN+rVV10's structures. In the DFT code each final energy had a search for lower electronic states with collinear spins, which doesn't try every magnetic order. There is no spin–orbit, zero-point or thermal term, and no vibrations were calculated. The free atom is in each method's lowest state, which needn't be the real atom's.", "search": "The learned potentials PET-MAD-S v1.6.0 and PET-OMat-S v1.0.0 (with D3) and a third one relaxed 510 random, grown and altered starts, and any that split or came within 4.3 Å of its periodic image was dropped. r²SCAN+rVV10 at 450 eV on a 1×1 k-mesh shifted off Γ began to relax 19 of their low structures, and went on with 7, of which 3 had the full settings. A potential also chose some of the relaxations' steps, but every structure here ends on DFT's own forces (at most 0.06 eV/Å, or 0.08 in the other relaxed methods).", "definitions": "A cluster is heaped if an atom sits on top of others, or stands over 1.2 Å above one and clearly further from the slab, so an upright one counts. Any other is called flat, and can be tilted, puckered or even three-dimensional. Either may be a saddle. One under which a bond of the slab has parted counts apart, as reacted. Reactions, alloying and defects weren't searched for. But for their difference, the energies are of the lower of flat and heaped, and a positive binding is a gain.", "known_errors": "This method missed our own marks against measurements. In r²SCAN+rVV10, dimers' binding on metals had a median error of 47% (0.09 eV; always guessing the measured median gives 34%), too strong in 6 of 14, with the right sign in 10 of 11 changes over 0.1 eV. Lone atoms' binding, nearly all on metals, had a median error of 26% (0.53 eV; always guessing the measured median gives 15%), too strong in 21 of 26, with the right sign in 48 of 62 changes over 0.1 eV. Whether the flat cluster of six is the lower gave the observed wetting in 50 of 59 pairs, and wrongly said 'wets' in 9 and 'does not wet' in 0, while guessing that metals alone are wetted gets 50. No nitride, silica or passivated face was among these. A search of twice the effort from another seed, on 25 random pairs of this sort, ended over 0.1 eV lower for 8 of 129 structures and as much higher for 1 (by at most 1.2 eV, or 11% of that one's binding against free atoms). It found 6 forms that the first hadn't, and missed 3. With a denser mesh (and a metal one layer thicker) or a wider sheet, the binding per atom of 12 clusters of four against free atoms moved by at most 0.09 eV (2%). Heaped less flat moved by at most 0.11 eV (10% of its mean size), but for one case whose new search missed the lowest heap, by 2.0 eV.", "doubts": ["Some of these results are doubtful; see the notes after them."], "energies_eV": {"heaped less flat, for the whole cluster (positive if flat is lower)": {"r²SCAN+rVV10": -3.12, "PBEsol": -3.27, "rev-vdW-DF2": -3.24, "HSE06+D3(BJ)": -3.19}, "binding per atom, against lone adatoms": {"r²SCAN+rVV10": 3.61, "PBEsol": 4.61, "rev-vdW-DF2": 4.31, "HSE06+D3(BJ)": 3.5}, "binding of the last atom, against a lone adatom": {"r²SCAN+rVV10": 4.55, "PBEsol": 5.79, "rev-vdW-DF2": 5.33}, "energy per atom over the bulk metal": {"r²SCAN+rVV10": 2.71, "PBEsol": 2.68, "rev-vdW-DF2": 2.58}, "binding per atom, against free atoms": {"r²SCAN+rVV10": 4.05, "PBEsol": 5.02, "rev-vdW-DF2": 4.76, "HSE06+D3(BJ)": 3.95}, "binding against two clusters, of 4 and 2 atoms": {"r²SCAN+rVV10": 5.35, "PBEsol": 5.93, "rev-vdW-DF2": 5.59, "HSE06+D3(BJ)": 5.41}, "binding against two clusters, of 3 and 3 atoms": {"r²SCAN+rVV10": 5.39, "PBEsol": 5.87, "rev-vdW-DF2": 5.65}}, "agreement_on_the_sign": {"heaped less flat, for the whole cluster (positive if flat is lower)": "all 4 methods agree", "binding per atom, against lone adatoms": "all 4 methods agree"}, "reacted_over_the_lowest_intact_in_r²SCAN+rVV10_eV": -1.21, "structures_in_r²SCAN+rVV10": {"surface_cell_ang": [[12.86, 0.0], [-2.05, 12.69]], "flat": {"shape": "planar", "raised_atoms": 0, "distances_between_neighbours_ang": [2.17, 2.28, 2.31, 2.41, 2.54, 2.71, 2.76, 2.77, 2.89], "each_atom's_nearest_in_the_slab_ang": ["O 2.29", "Si 2.84, O 2.99, O 3.23, O 3.26", "F 2.20", "F 2.13", "F 2.90, Si 2.95, F 3.24", "O 2.49, Si 2.66"], "heights_over_the_clean_slab's_highest_atom_but_H_ang": [0.54, 0.53, 0.92, 0.79, 0.79, 0.51], "largest_move_of_a_slab_atom_but_H_ang": 2.16, "bader_charge_e": 2.07, "atoms'_Hirshfeld_moments_muB": [-0.8, 0.6, -0.1, 0.0, 0.3, 0.0], "moment_of_the_cell_muB": 0.0, "highest_filled_and_lowest_empty_level_on_the_mesh_from_the_vacuum_eV": [-4.1, -3.52], "binding_within_the_cluster_lifted_off_and_frozen_eV": 18.83, "binding_of_that_frozen_cluster_to_the_slab_eV": 2.36, "distance_to_its_periodic_image_ang": 7.0, "atoms_from_its_middle_ang": ["Nb -0.72 -1.14 -0.14", "Nb 1.14 -2.85 -0.15", "Nb 2.14 -0.97 0.24", "Nb 0.62 1.27 0.11", "Nb -1.06 2.85 0.11", "Nb -2.11 0.84 -0.17"], "nearest_slab_atoms_ang": ["F 1.00 1.47 -1.97", "F 3.91 -1.14 -1.05", "O -1.30 -2.11 -2.13", "O -2.52 1.03 -2.62", "Si 2.63 -1.67 -2.27", "F 2.73 2.67 -0.67", "Si -0.80 1.36 -2.42", "F -1.06 5.61 -0.78", "O 1.19 -2.20 -3.08", "Si -0.24 -1.52 -3.30", "O 2.34 -5.26 -2.00", "F -2.65 -3.71 -0.74"]}, "heaped": {"shape": "three-dimensional", "raised_atoms": 2, "distances_between_neighbours_ang": [2.25, 2.41, 2.42, 2.45, 2.48, 2.54, 2.54, 2.75, 2.85, 2.86, 3.01, 3.01], "each_atom's_nearest_in_the_slab_ang": ["O 2.30, Si 2.52", "Si 4.83", "F 2.23", "Si 3.07, O 3.34, F 3.35, F 3.42", "O 2.82, F 2.84, F 2.96, Si 3.09", "F 4.55"], "heights_over_the_clean_slab's_highest_atom_but_H_ang": [0.9, 3.64, 1.44, 1.45, 0.78, 3.25], "largest_move_of_a_slab_atom_but_H_ang": 1.64, "bader_charge_e": 1.39, "atoms'_Hirshfeld_moments_muB": [0.0, 0.5, 0.0, -0.2, 0.1, -0.5], "moment_of_the_cell_muB": 0.0, "highest_filled_and_lowest_empty_level_on_the_mesh_from_the_vacuum_eV": [-3.81, -3.06], "binding_within_the_cluster_lifted_off_and_frozen_eV": 21.77, "binding_of_that_frozen_cluster_to_the_slab_eV": 2.55, "distance_to_its_periodic_image_ang": 9.6, "atoms_from_its_middle_ang": ["Nb 0.88 0.88 -1.01", "Nb -0.37 0.79 1.73", "Nb -1.22 -0.81 -0.47", "Nb -1.35 1.63 -0.46", "Nb 1.07 -1.52 -1.13", "Nb 0.98 -0.97 1.35"], "nearest_slab_atoms_ang": ["F -1.78 -0.87 -2.63", "O 1.03 1.48 -3.23", "Si -0.44 0.33 -3.08", "O 2.09 -1.89 -3.73", "F 3.17 -3.26 -1.92", "F -0.28 -3.85 -2.37", "O -1.54 1.39 -3.78"]}, "reacted": {"shape": "three-dimensional", "distances_between_neighbours_ang": [2.37, 2.38, 2.51, 2.56, 2.63, 2.7, 2.76, 2.79, 2.82, 2.85, 2.87, 2.96], "each_atom's_nearest_in_the_slab_ang": ["F 2.10", "O 2.47", "O 2.44, O 2.45", "O 2.33, O 2.67", "F 1.92", "F 2.17"], "heights_over_the_clean_slab's_highest_atom_but_H_ang": [2.57, 0.64, 0.22, 0.39, 1.17, 1.51], "slab_bonds_parted": {"F–Si": 2}, "largest_move_of_a_slab_atom_but_H_ang": 3.89, "bader_charge_e": 3.15, "atoms'_Hirshfeld_moments_muB": [0.5, 0.3, -0.2, 0.1, 1.0, 0.1], "moment_of_the_cell_muB": 2.0, "highest_filled_and_lowest_empty_level_on_the_mesh_from_the_vacuum_eV": [-4.22, -3.52], "distance_to_its_periodic_image_ang": 8.6, "atoms_from_its_middle_ang": ["Nb 0.11 0.08 1.49", "Nb -1.65 -0.92 -0.44", "Nb -0.93 1.30 -0.86", "Nb 1.25 -0.38 -0.70", "Nb 1.21 2.33 0.09", "Nb 0.01 -2.41 0.43"], "nearest_slab_atoms_ang": ["F 1.34 3.74 1.38", "F 0.31 -1.76 2.48", "O 1.22 -1.73 -2.60", "O -2.72 1.85 -2.43", "O -0.29 1.76 -3.19", "O -1.54 -1.69 -2.78", "Si 1.32 2.08 -2.51", "Si -0.18 -2.63 -2.17", "O 2.09 0.65 -3.01", "F -4.23 0.20 -1.11", "Si -1.67 2.51 -3.53", "Si 2.01 -0.82 -3.66"]}}, "states_in_HSE06+D3(BJ)": {"flat": {"moment_of_the_cell_muB": 0.0, "highest_filled_and_lowest_empty_level_on_the_mesh_from_the_vacuum_eV": [-4.21, -3.24]}, "heaped": {"moment_of_the_cell_muB": 0.0, "highest_filled_and_lowest_empty_level_on_the_mesh_from_the_vacuum_eV": [-3.95, -2.8]}, "clean slab": {"band_edges_from_the_vacuum_on_a_2x2_mesh_through_Gamma_eV": [-10.29, -2.06]}, "D3's_part_of_heaped_less_flat_which_can_jump_with_coordination_eV": 0.69}, "lone_adatom": {"binding_against_the_free_atom_eV": {"r²SCAN+rVV10": 0.45, "PBEsol": 0.41, "rev-vdW-DF2": 0.46, "HSE06+D3(BJ)": 0.45}, "in_r²SCAN+rVV10": {"each_atom's_nearest_in_the_slab_ang": ["O 2.39"], "heights_over_the_clean_slab's_highest_atom_but_H_ang": [0.86], "largest_move_of_a_slab_atom_but_H_ang": 0.12, "bader_charge_e": 0.14, "atoms'_Hirshfeld_moments_muB": [4.6], "moment_of_the_cell_muB": 5.0, "highest_filled_and_lowest_empty_level_on_the_mesh_from_the_vacuum_eV": [-3.63, -2.44]}}, "free_atom's_unpaired_electrons": {"r²SCAN+rVV10": 5.0, "PBEsol": 5.0, "rev-vdW-DF2": 5.0, "HSE06+D3(BJ)": 5.0}, "bulk_metal_cohesive_energy_eV": {"r²SCAN+rVV10": 6.76, "PBEsol": 7.7, "rev-vdW-DF2": 7.34}, "clean_slab_in_r²SCAN+rVV10": {"band_edges_from_the_vacuum_on_a_2x2_mesh_through_Gamma_eV": [-9.39, -2.32]}, "other_runs": "Those of the lone adatom, the clean slab and the other references are in this pair's record of two atoms, and each smaller cluster's in its own.", "notes_on_the_results": {"doubts": ["Under the flat cluster, a slab atom over 4.5 Å away moved by 0.4 Å, so its energy may include a change of the surface itself.", "With 1, 2, 3, 4, 5 and 6 Nb a reacted structure lies lower in r²SCAN+rVV10, so the intact ones that the energies use are only metastable.", "The program questioned the state or energy of the free atom in PBEsol (fractionally_occupied_shell) and the free atom in rev-vdW-DF2 (fractionally_occupied_shell)."]}, "run_times": ["relaxations with a learned potential, and not DFT, 5 runs (110 atoms): 2 to 36 s each on one shared H100.", "search for a cluster's structures on the learned potential PET-MAD-S v1.6.0 (110 atoms): 1,264 s on 8 vCPUs (Intel Xeon).", "search for a cluster's structures on the learned potential PET-OMat-S v1.0.0 (110 atoms): 1,000 s on 8 vCPUs (AMD EPYC).", "r²SCAN+rVV10 points of a first look at a cluster, in the DFT code, 9 runs (110 atoms): 218 to 3,183 s each on 8 vCPUs (AMD EPYC, AMD EPYC 9755, Intel Xeon).", "r²SCAN+rVV10 points of a first look at a cluster (first steps chosen on PET-MAD-S v1.6.0, corrected to them), in the DFT code, 5 runs (110 atoms): 258 to 854 s each on 8 vCPUs (AMD EPYC, AMD EPYC 9755, Intel Xeon).", "r²SCAN+rVV10 points of a first look at a cluster (first steps chosen on PET-OMat-S v1.0.0, corrected to them), in the DFT code, 5 runs (110 atoms): 234 to 630 s each on 8 vCPUs (AMD EPYC).", "r²SCAN+rVV10 points that relax a cluster, in the DFT code, 5 runs (110 atoms): 388 to 1,935 s each on 8 vCPUs (AMD EPYC, Intel Xeon).", "r²SCAN+rVV10 points that relax a cluster (first steps chosen on PET-MAD-S v1.6.0, corrected to them), in the DFT code, 2 runs (110 atoms): 785 to 814 s each on 8 vCPUs (Intel Xeon).", "r²SCAN+rVV10 points that relax a cluster, with the search for lower states, in the DFT code, 2 runs (110 atoms): 705 to 1,692 s each on 16 vCPUs (AMD EPYC, Intel Xeon).", "r²SCAN+rVV10 points that relax a cluster, with the search for lower states (first steps chosen on PET-MAD-S v1.6.0, corrected to them), in the DFT code (110 atoms): 966 s on 16 vCPUs (AMD EPYC).", "PBEsol points that relax a cluster, with the search for lower states, in the DFT code, 3 runs (110 atoms): 255 to 663 s each on 16 vCPUs (AMD EPYC).", "rev-vdW-DF2 points that relax a cluster, with the search for lower states, in the DFT code, 3 runs (110 atoms): 398 to 910 s each on 16 vCPUs (AMD EPYC, Intel Xeon).", "HSE06+D3(BJ) single point of a cluster on its slab, with the search for lower states, in the DFT code, 2 runs (110 atoms): 2,001 to 3,123 s each on 32 vCPUs (AMD EPYC, Intel Xeon).", "r²SCAN+rVV10 single points of a cluster lifted off its slab, with the search for lower states, in the DFT code, 2 runs (6 atoms): 192 to 568 s each on 8 vCPUs (AMD EPYC 9755, Intel Xeon)."]}